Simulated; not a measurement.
{"series": "Core-level shifts of the host's atoms around a guest on a site of O next to an interstitial Li in β-Ga₂O₃", "what_changes": "the guest and the charge, and with them at times the shape or the kind of site", "about": "These values are gathered from the members' own records, and the series may have further members that aren't given here. A pair of members is compared in the methods that have both. The methods disagree on it if two put it in opposite orders, each by more than any stated margin, and it's otherwise too close to tell if one is within that margin. Signs are counted likewise. A percentage is null where the mean size is within the margin. Agreement between methods doesn't show that they're right.", "quantities": [{"quantity": "the Ga 2p shift of the defect's own Ga, or else of the one whose bonds it changes most, or if our count of bonds finds none, of the one within 5.5 Å that has the largest initial-state shift, against its own site in the perfect crystal (or, if it's on none, the mean of the sites), in eV", "methods_and_checks": ["Each is a ΔSCF shift in VASP, with a whole core hole, on r²SCAN's structure in a cell of 170 sites, and is positive for a higher binding energy. A small v is a vacancy. This method missed its lab check: r²SCAN's shifts of hosts' atoms were a mean 56% off those measured for the same bonds at surfaces, at interfaces and in films, mostly too large at charged defects and too small at neutral ones, and its shifts of guests were 89% off. That of Si–H in silicon had the wrong sign, and no metal's line was checked."], "members": [{"member": "C_O–Li_i(+1)", "note": "The Ga is on or near a site of its own, 1.9 Å from the nearest part of the defect, and has 3 O at 1.82 to 1.93 Å, 1 C at 1.93 Å and 1 Li at 2.47 Å. The site of O that holds C is of kind 2 of 3, which has 3 Ga at 1.84 to 1.94 Å in the perfect crystal.", "r²SCAN": -0.02, "HSE06": -0.04, "PBEsol": 0.0}, {"member": "C_O–Li_i(-1)", "note": "The Ga is on or near a site of its own, 2.0 Å from the nearest part of the defect, and has 5 O at 1.92 to 2.20 Å, 1 C at 1.97 Å and 1 Li at 2.25 Å. The site of O that holds C is of kind 1 of 3, which has 4 Ga at 1.87 to 2.07 Å in the perfect crystal.", "r²SCAN": -0.91, "HSE06": -0.97, "PBEsol": -0.85}, {"member": "N_O–Li_i(0)", "note": "The Ga is on or near a site of its own, 1.9 Å from the nearest part of the defect, and has 5 O at 1.89 to 2.20 Å, 1 N at 1.91 Å and 1 Li at 2.30 Å. The site of O that holds N is of kind 1 of 3, which has 4 Ga at 1.87 to 2.07 Å in the perfect crystal.", "r²SCAN": -0.15, "HSE06": -0.17, "PBEsol": -0.13}, {"member": "S_O–Li_i(+1)", "note": "The Ga is on or near a site of its own, 2.2 Å from the nearest part of the defect, and has 3 O at 1.82 to 1.85 Å and 1 S at 2.17 Å. The site of O that holds S is of kind 3 of 3, which has 3 Ga at 1.84 to 1.94 Å in the perfect crystal.", "r²SCAN": 0.37, "HSE06": 0.36, "PBEsol": 0.36}], "agreement": {"margin": 0.1, "all methods": {"on_each_member's_sign": {"agree": 3, "disagree": 0, "too_close_to_tell": 1}, "on_each_pair's_order": {"agree": 6, "disagree": 0}}, "HSE06 against r²SCAN": {"on_each_member's_sign": {"agree": 3, "disagree": 0, "too_close_to_tell": 1}, "on_each_pair's_order": {"agree": 6, "disagree": 0}, "mean_difference": -0.0275, "mean_absolute_difference_as_percent_of_the_mean_size": 7.6, "mean_absolute_difference_in_changes_between_members_as_percent_of_their_mean_size": 3.8}, "PBEsol against r²SCAN": {"on_each_member's_sign": {"agree": 3, "disagree": 0, "too_close_to_tell": 1}, "on_each_pair's_order": {"agree": 6, "disagree": 0}, "mean_difference": 0.0225, "mean_absolute_difference_as_percent_of_the_mean_size": 7.6, "mean_absolute_difference_in_changes_between_members_as_percent_of_their_mean_size": 5.3}}}]}